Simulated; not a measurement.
{"formula": "Ba2CuIn3", "space_group": "Cm", "property": "plasma frequency and Fermi velocity", "method": {"name": "r²SCAN", "program": "The DFT code and BoltzTraP2 26.3.1", "known_error": "In our tests on 28 metals, its plasma frequencies missed the measured ones by 13% in the median and were mostly too high, most of all in the magnets Fe and FeSn, at 1.7 and 2.6 times the measured."}, "notes": ["BoltzTraP2 interpolated the bands from 814 irreducible k-points. The sums over the Fermi surface are at 300 K, without spin–orbit coupling. The plasma frequency is Drude's, unscreened. All electrons are taken to have one mean free path λ, which isn't calculated. Correlations that make electrons heavier are left out.", "These are the figures of the magnetic order that is given, and can change much with that order."], "caution": "The crystal's structure or ground state is in some doubt; see the notes after the results.", "values": {"plasma_frequency_eV": 3.01, "rms_fermi_velocity_1e5_m_per_s": 3.86, "resistivity_times_mean_free_path_1e-16_ohm_m2": 24.8, "lowest_plasma_frequency_eV": 2.81, "highest_plasma_frequency_eV": 3.24, "resistivity_times_mean_free_path_along_best_axis_1e-16_ohm_m2": 22.1, "resistivity_times_mean_free_path_along_worst_axis_1e-16_ohm_m2": 27.1, "spin_polarisation_of_current_percent": 14}, "structure": {"cell": {"a": 11.785, "b": 5.061, "c": 8.437, "beta": 133.98}, "sites": [["Ba", "2a", 0, 0, 0], ["Ba", "2a", 0.1218, 0, 0.6097], ["Cu", "2a", 0.3991, 0, 0.5637], ["In", "2a", 0.3922, 0, 0.2198], ["In", "2a", 0.6951, 0, -0.0042], ["In", "2a", 0.7415, 0, 0.406]], "relaxed_in": "r²SCAN", "starting_structure": "a guess, made by putting other elements into a known structure and scaling its cell"}, "ground_state": {"method": "r²SCAN", "program": "dft", "energy_above_hull_meV_per_atom": 88, "magnetic_order": "ferromagnetic", "kind_of_order_is_decided_in_this_method": false}, "notes_on_the_results": {"notes": ["The plasma frequency is 3.24 eV along b, 2.95 at 18° from the normal to the ab plane and 2.81 at 18° from a, with a root mean square of 3.01.", "The resistivity times λ is 22.1 × 10⁻¹⁶ Ω m² along b, 25.6 at 18° from the normal to the ab plane and 27.1 at 18° from a, with a harmonic mean of 24.8.", "The mean plasma frequency is 2.27 eV for the majority spin and 1.97 eV for the minority spin, which add in squares. In these sums the two spins have 0.35 and 0.35 states per eV and atom, with root-mean-square velocities of 4.12 and 3.58 × 10⁵ m/s. With one relaxation time, the current's spin polarisation is 14%, in favour of the majority spin.", "The remaining notes are on the crystal's structure and ground state.", "The magnetic order is undecided, since no order with opposed spins was tried. DFT often gives a metal weak moments that the real one lacks, so this one's may not be real."]}, "run_times": {"this_property": ["r²SCAN single point with band energies, 5 runs (6 atoms, 500 k-points, spin-polarised): from 34 s (bands at 112 k-points) to 59 s (bands at 814 k-points) on 16 vCPUs (AMD EPYC), summing to 3.7 min.", "BoltzTraP2, band interpolation and Boltzmann transport, 3 runs (6 atoms, 8 bands): from 7 s (112 irreducible k-points) to 11 s (814 irreducible k-points) on 4 vCPUs (AMD EPYC), summing to 27 s.", "Together these used 61 vCPU-minutes."]}}